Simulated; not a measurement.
{"formula": "Zr9W4Ni", "space_group": "P6_3/mmc", "property": "orbital make-up of the electronic states", "method": {"name": "r²SCAN, with Löwdin's projections of the states", "program": "our DFT code", "known_error": "In our tests on 61 crystals, our DFT code and VASP agreed within 0.05 eV on a centre and 1 point on a share nine times in ten, but another choice of orbitals often changes a share by 10 to 60% of itself, and typically moves a centre by 0.1 eV, or by 0.3 for an early metal's d and 0.7 for a metal's p."}, "notes": ["Our DFT code projects the states on free atoms' orbitals, made orthogonal by Löwdin's method, and our own script averages over energy, so counts and shares are approximate.", "A shell's centre is the mean energy of the middle 80% of its filled states, over all its element's atoms, and its marks are the means around their 10% and 90% points. Its count includes its share of the bonds, so a formally empty shell has one too.", "Energies are from the Fermi level, and states are counted down to −12 eV, or −17 for Zr 4d and W 5d. A shell may have gaps between its marks, so its centre is a mean and needn't be a level. Weight in a distant band can pull a mark far out, and the centre too.", "Densities of states are of both spins, and are converged to about 5%, except beside narrow peaks and in dips. Those at the Fermi level are averaged over about 0.1 eV, so beside a steep edge they take in its tail.", "The rest of the states lies in shells that aren't named, such as most elements' outer s, or in no orbital, as between the atoms. Most metals' empty p shells aren't projected on, so their neighbours' counts and shares take in part of that weight.", "These states are calculated without spin–orbit coupling, which would split W 5d."], "structure": {"cell": {"a": 8.802, "c": 8.48}, "sites": [["Zr", "6h", 0.5428, 0.0856, 0.25], ["Zr", "12k", 0.199, 0.398, 0.0587], ["W", "2a", 0, 0, 0], ["W", "6h", 0.89, 0.78, 0.25], ["Ni", "2c", "1/3", "2/3", 0.25]], "relaxed_in": "r²SCAN", "starting_structure": "a guess, made by putting other elements into another crystal's structure, and relaxing or resizing it with learned potentials"}, "values": {"filled_shells": {"Zr 4d": {"electrons_per_atom": 3.0, "centre_eV": -1.55, "lower_mark_eV": -3.4, "upper_mark_eV": -0.3}, "W 5d": {"electrons_per_atom": 5.0, "centre_eV": -2.07, "lower_mark_eV": -3.9, "upper_mark_eV": -0.6}, "Ni 3d": {"electrons_per_atom": 8.8, "centre_eV": -2.47, "lower_mark_eV": -3.0, "upper_mark_eV": -1.3}}, "states_at_the_fermi_level_per_eV_per_atom": 0.86, "mean_states_per_eV_per_atom_in_ranges_from_the_fermi_level": {"−1.5 to 0 eV": 1.26, "−0.3 to 0 eV": 0.99, "0 to 0.3 eV": 0.72, "0 to 1.5 eV": 0.89}, "shares_at_the_fermi_level_percent": {"Zr 4d": 56, "W 5d": 22, "Ni 3d": 3, "the rest": 19}, "states_at_the_fermi_level_per_eV_per_atom_of_its_element": {"Zr 4d": 0.75, "W 5d": 0.66, "Ni 3d": 0.38}}, "ground_state": {"method": "r²SCAN", "program": "our DFT code", "energy_above_hull_meV_per_atom": 23, "magnetic_order": "none"}, "notes_on_the_results": {"notes": ["Within 1.5 eV of the Fermi level the density of states, per eV and atom and averaged over about 0.1 eV, is highest (1.56) at −1.35 eV. Within 1.5 eV of the Fermi level it is lowest (0.68) at +0.15 eV."]}, "run_times": {"this_property": ["Our DFT code, r²SCAN single point with density of states (28 atoms, 5×5×5 k-mesh, 648-point k-mesh for the density of states): 2.2 min on 16 vCPUs (Intel Xeon)."]}}